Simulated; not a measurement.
{"material": "P3₁21 Se(10-10) on F-43m InP(111)B", "family": "junctions of semiconductors and insulators", "design": {"substrate": "InP", "film": "Se", "fit": 1}, "method": "One abrupt interface between two stoichiometric slabs in vacuum, at 0 K, with the film strained to the substrate. Indices are on the axes of each space group's standard setting. Each crystal was relaxed beforehand in r²SCAN+rVV10 in VASP. The learned potential PET-MAD ranked its faces and endings, and with D3 chose the arrangement, and but for magnetic metals and some other magnets set the film's thinning and inner displacements and each slab's far face, which DFT holds as they are. r²SCAN+rVV10 in our DFT code (PAW, 480 eV, dipole correction) relaxed up to 6 Å on each side of the interface, and the same atoms of each slab alone, for up to three pairs of endings. The values are those of the pair with the highest work of separation less the cost of its two cuts, which is the potential's less what the bare slabs gain in DFT. Band edges are those of the unstrained bulk crystals in HSE06, plus any spin–orbit shift from r²SCAN in VASP, lined up by the atoms' potentials in each slab's middle, and followed to the interface along any field there.", "check_against_measurements": {"summary": "The valence offsets were compared with published measurements on 103 pairs, whatever face was measured, and the conduction offsets on 40, many of them derived from measured gaps. They were 0.91 and 0.93 eV off (root mean square). Half of the valence offsets were within 0.38 eV, but 19 missed by over 1 eV, and the worst by 3.9 eV. Sorted afterwards, those with a face that is said to be made neutral by a partly filled plane, or with a warning of a field, did no better than predicting no change, and those with a gap of over 6 eV were about 1.2 eV off. The work and the dipole are unchecked. About a fifth of the library was added after this comparison: most of its magnets, ordered alloys and semimetals, every crystal of over 24 atoms, and those with Pr, Nd or a noble gas.", "properties": {"valence offset": {"bar": "missed, with a mean error in a change of 0.92 eV, against a bar of 0.35 and 1.76 for predicting no change", "least_change_taken_as_resolved": "0.95 eV"}, "conduction offset": {"bar": "missed, with a mean error in a change of 0.70 eV, against a bar of 0.35 and 1.42 for predicting no change", "least_change_taken_as_resolved": "0.95 eV"}}}, "known_limit": "Our DFT code often warns that a k-mesh, which is shifted off Γ, lacks the crystal's symmetry. For 107 bulk crystals with that warning, the HSE06 gaps were within 0.1 eV of VASP's. Its effect on the slabs is untested.", "warnings": ["Nothing tests how far the two crystals would react in time, or whether this interface could be grown. Other faces, endings or oxygen contents can give very different values."], "caution": "Some of these results are doubtful; see the notes after them.", "substrate": {"formula": "InP", "space_group": "F-43m", "lattice_lengths_A": [5.886, 5.886, 5.886], "face": "(111)B", "cells_in_the_ending": 4, "outer_planes_before_relaxing": "In, P₄ at 2.5 Å", "on_the_relaxed_bare_face": "each element's outermost atom lies at a depth of 0.0 Å for In and 1.0 Å for P", "hse06_gap_eV": 1.38, "r2scan_rvv10_gap_without_spin_orbit_coupling_eV": 1.06, "spin_orbit_coupling_included": true, "bare_ionisation_energy_eV": 5.09, "bare_electron_affinity_eV": 3.71}, "film": {"formula": "Se", "space_group": "P3_121", "lattice_lengths_A": [4.312, 4.312, 5.031], "face": "(10-10)", "cells_in_the_ending": 1, "outer_planes_before_relaxing": "Se, Se at 0.9 Å, Se at 1.7 Å", "note": "The lattice lengths are the unstrained crystal's, and the bare levels the strained film's.", "hse06_gap_eV": 1.57, "r2scan_rvv10_gap_without_spin_orbit_coupling_eV": 1.09, "spin_orbit_coupling_included": true, "bare_ionisation_energy_eV": 5.32, "bare_electron_affinity_eV": 3.75}, "fit": "6 cells of Se(10-10) on 8 of InP(111)B, with [1-210] along [10-1], in 120.0 Å² and 220 atoms; the film is strained by −3.5% and −4.5% in the plane and +5.5% along its normal", "values": {"valence_offset_eV": -0.27, "conduction_offset_eV": -0.08, "work_of_separation_J_per_m2": 0.77, "shortest_distance_across_A": 2.26, "interface_dipole_eV": -0.04, "alignment": "between types I and II, as the two conduction edges are nearly level"}, "standard_errors": {}, "definitions": {"valence_offset_eV": "The film's valence edge less the substrate's.", "conduction_offset_eV": "The film's conduction edge less the substrate's.", "work_of_separation_J_per_m2": "The energy to part the interface into two relaxed slabs, with the film still strained.", "shortest_distance_across_A": "The shortest distance between an atom of the substrate and one of the film.", "interface_dipole_eV": "How far joining raises the film's levels against the substrate's, from where a common vacuum level puts them."}, "search": ["the learned potential PET-MAD, with D3's dispersion, relaxed 32 placings of 2 pairs of endings, and has a work of separation of 0.84 J/m² for this one", "InP(111)B is made neutral by a partly filled outer plane, and ends, before relaxing and in 4 cells of its face, in In, P₄ at 2.5 Å", "Se ends, before relaxing and in one cell of its face, in Se, Se at 0.9 Å, Se at 1.7 Å", "Se is chiral, and the search may have laid it in either hand"], "other_endings": ["in the same DFT with InP ending in P₃, In₄ at 0.8 Å, which ranks 0.54 J/m² behind: valence offset +0.48 eV, conduction offset +0.68 eV, dipole −0.56 eV and work of separation 0.33 J/m², with a bare ionisation energy of 6.36 eV for InP and Se–P nearest across (its joined cell's furthest atom, of Se, moved 1.70 Å; less sure, for states deep in a bare slab's gap and a rearranged joined cell)"], "bonding": "shortest distance across 2.26 Å (Se–P, the film's atom first); contacts within 1.17 times their covalent radii and 0.7 Å of both atoms' shortest: Se–P 3.3 per nm² at 2.26–2.30 Å, Se–In 5.0 per nm² at 2.60–2.69 Å", "structure": {"cell_A": [[8.324, 0.0, 0.0], [0.0, 14.418, 0.0], [0.0, 0.0, 60.48]], "symbols": "In In In P P P P In In In In P P P P In In In In P P P P In In In In P P P P In In In In P P P P In In In In P P P P In In In In P P P P In In In In P P P P In In In In P P P P In In In In P P P P In In In In P P P P In In In In P P P P In In In In P P P P In In In In P P P P In Se Se Se Se Se Se Se Se Se Se Se Se Se Se Se Se Se Se Se Se Se Se Se Se Se Se Se Se Se Se Se Se Se Se Se Se Se Se Se Se Se Se Se Se Se Se Se Se Se Se Se Se Se Se Se Se Se Se Se Se Se Se Se Se Se Se Se Se Se Se Se Se Se Se Se Se Se Se Se Se Se Se Se Se Se Se Se Se Se Se Se Se Se Se Se Se Se Se Se Se Se Se Se Se Se Se Se Se", "substrate_atoms": 112, "positions_from_the_learned_potential_A": [[2.25, 5.92, 7.54], [4.17, 2.57, 7.54], [6.1, 5.92, 7.54], [6.51, 3.46, 7.65], [0.01, 0.29, 7.65], [1.84, 3.46, 7.65], [0.01, 7.2, 7.72], [0.01, 0.02, 10.24], [6.27, 3.59, 10.24], [4.17, 14.42, 10.33], [2.07, 3.6, 10.24], [0.01, 4.8, 11.13], [2.08, 1.21, 11.13], [4.17, 4.81, 11.11], [6.26, 1.2, 11.13], [2.08, 1.2, 13.67], [0.0, 4.81, 13.67], [6.24, 1.2, 13.67], [4.16, 4.81, 13.67], [2.08, 6.01, 14.52], [4.16, 2.4, 14.52], [6.24, 6.01, 14.52], [0.0, 2.4, 14.52], [4.16, 2.4, 17.07], [2.08, 6.01, 17.07], [0.0, 2.4, 17.07], [6.24, 6.01, 17.07], [0.0, 0.0, 17.92], [6.24, 3.6, 17.92], [4.16, 0.0, 17.92], [2.08, 3.6, 17.92], [6.24, 3.6, 20.47], [0.0, 0.0, 20.47], [2.08, 3.6, 20.47], [4.16, 0.0, 20.47], [2.08, 1.2, 21.31], [0.0, 4.81, 21.31], [6.24, 1.2, 21.31], [4.16, 4.81, 21.31], [0.0, 4.81, 23.86], [2.08, 1.2, 23.86], [4.16, 4.81, 23.86], [6.24, 1.2, 23.86], [4.16, 2.41, 24.71], [2.09, 6.01, 24.63], [0.0, 2.41, 24.65], [6.25, 6.0, 24.71], [2.13, 5.99, 27.14], [4.24, 2.52, 27.27], [6.26, 5.82, 27.28], [8.18, 2.53, 27.17], [6.24, 3.56, 28.4], [8.3, 0.06, 28.0], [2.02, 3.63, 28.05], [4.04, 0.05, 28.04], [1.45, 4.44, 30.39], [6.41, 13.13, 7.54], [0.01, 9.78, 7.54], [1.94, 13.12, 7.54], [2.34, 10.66, 7.65], [4.18, 7.5, 7.65], [6.01, 10.67, 7.65], [4.18, 14.41, 7.72], [4.17, 7.23, 10.24], [2.1, 10.8, 10.24], [0.01, 7.21, 10.33], [6.23, 10.8, 10.24], [4.17, 12.01, 11.13], [6.24, 8.41, 11.13], [0.01, 12.01, 11.11], [2.1, 8.41, 11.13], [6.24, 8.41, 13.67], [4.16, 12.01, 13.67], [2.08, 8.41, 13.67], [0.0, 12.01, 13.67], [6.24, 13.22, 14.52], [0.0, 9.61, 14.52], [2.08, 13.22, 14.52], [4.16, 9.61, 14.52], [0.0, 9.61, 17.07], [6.24, 13.22, 17.07], [4.16, 9.61, 17.07], [2.08, 13.22, 17.07], [4.16, 7.21, 17.92], [2.08, 10.81, 17.92], [0.0, 7.21, 17.92], [6.24, 10.81, 17.92], [2.08, 10.81, 20.47], [4.16, 7.21, 20.47], [6.24, 10.81, 20.47], [0.0, 7.21, 20.47], [6.24, 8.41, 21.31], [4.16, 12.01, 21.31], [2.08, 8.41, 21.31], [0.0, 12.01, 21.31], [4.16, 12.01, 23.86], [6.24, 8.41, 23.86], [0.0, 12.01, 23.86], [2.08, 8.41, 23.86], [0.0, 9.6, 24.74], [6.23, 13.21, 24.83], [4.16, 9.62, 24.63], [2.08, 13.21, 24.75], [6.18, 13.13, 27.5], [0.08, 9.62, 27.33], [2.02, 13.02, 27.33], [4.07, 9.7, 27.14], [2.11, 10.73, 28.36], [4.23, 7.24, 27.87], [6.22, 10.66, 28.16], [0.03, 7.12, 28.01], [5.49, 9.69, 30.44], [2.28, 7.64, 52.94], [0.82, 9.28, 52.12], [2.28, 10.88, 51.18], [0.23, 7.86, 48.88], [2.93, 9.49, 47.99], [0.26, 11.11, 47.1], [2.35, 7.88, 44.94], [0.84, 9.49, 44.05], [2.34, 11.11, 43.16], [0.26, 7.88, 41.0], [2.93, 9.49, 40.11], [0.26, 11.11, 39.22], [2.35, 7.88, 37.06], [0.9, 9.48, 36.26], [2.32, 11.1, 35.25], [0.81, 7.25, 33.64], [2.43, 8.96, 32.81], [0.22, 11.13, 31.72], [2.28, 12.45, 52.94], [0.82, 14.08, 52.12], [2.28, 1.27, 51.18], [0.23, 12.67, 48.88], [2.93, 14.3, 47.99], [0.26, 1.49, 47.1], [2.35, 12.68, 44.94], [0.84, 14.3, 44.05], [2.34, 1.49, 43.16], [0.26, 12.68, 41.0], [2.93, 14.3, 40.11], [0.26, 1.49, 39.22], [2.35, 12.68, 37.06], [0.89, 14.31, 36.16], [2.32, 1.53, 35.26], [7.97, 12.97, 33.04], [1.86, 14.25, 31.2], [0.05, 0.89, 30.13], [2.28, 2.83, 52.94], [0.82, 4.47, 52.12], [2.28, 6.08, 51.18], [0.23, 3.05, 48.88], [2.93, 4.69, 47.99], [0.26, 6.3, 47.1], [2.35, 3.07, 44.94], [0.84, 4.69, 44.05], [2.34, 6.3, 43.16], [0.26, 3.07, 41.0], [2.93, 4.69, 40.11], [0.26, 6.3, 39.22], [2.35, 3.07, 37.06], [0.75, 4.6, 36.2], [2.32, 6.21, 35.14], [8.14, 3.65, 32.33], [2.89, 4.2, 32.58], [0.46, 6.9, 30.21], [6.45, 7.64, 52.94], [4.99, 9.28, 52.12], [6.45, 10.88, 51.18], [4.39, 7.86, 48.88], [7.09, 9.49, 47.99], [4.42, 11.11, 47.1], [6.51, 7.88, 44.94], [5.01, 9.49, 44.05], [6.5, 11.11, 43.16], [4.43, 7.88, 41.0], [7.09, 9.49, 40.11], [4.42, 11.11, 39.22], [6.51, 7.88, 37.06], [5.02, 9.49, 36.25], [6.51, 11.09, 35.34], [4.36, 7.83, 33.29], [7.06, 9.47, 32.49], [3.52, 11.3, 31.09], [6.45, 12.45, 52.94], [4.99, 14.08, 52.12], [6.45, 1.27, 51.18], [4.39, 12.67, 48.88], [7.09, 14.3, 47.99], [4.42, 1.49, 47.1], [6.51, 12.68, 44.94], [5.01, 14.3, 44.05], [6.5, 1.49, 43.16], [4.43, 12.68, 41.0], [7.09, 14.3, 40.11], [4.42, 1.49, 39.22], [6.51, 12.68, 37.06], [5.05, 14.31, 36.1], [6.51, 1.52, 35.26], [4.27, 12.63, 32.9], [6.05, 13.88, 31.96], [3.78, 0.8, 30.18], [6.45, 2.83, 52.94], [4.99, 4.47, 52.12], [6.45, 6.08, 51.18], [4.39, 3.05, 48.88], [7.09, 4.69, 47.99], [4.42, 6.3, 47.1], [6.51, 3.07, 44.94], [5.01, 4.69, 44.05], [6.5, 6.3, 43.16], [4.43, 3.07, 41.0], [7.09, 4.69, 40.11], [4.42, 6.3, 39.22], [6.51, 3.07, 37.06], [5.08, 4.69, 36.08], [6.55, 6.32, 35.23], [4.98, 3.33, 32.22], [6.43, 5.17, 31.89], [4.38, 7.34, 30.13]], "relaxed_positions_A": [[2.25, 5.92, 7.54], [4.17, 2.57, 7.54], [6.1, 5.92, 7.54], [6.51, 3.46, 7.65], [0.01, 0.29, 7.65], [1.84, 3.46, 7.65], [0.01, 7.2, 7.72], [0.01, 0.02, 10.24], [6.27, 3.59, 10.24], [4.17, 14.42, 10.33], [2.07, 3.6, 10.24], [0.01, 4.8, 11.13], [2.08, 1.21, 11.13], [4.17, 4.81, 11.11], [6.26, 1.2, 11.13], [2.08, 1.2, 13.67], [0.0, 4.81, 13.67], [6.24, 1.2, 13.67], [4.16, 4.81, 13.67], [2.08, 6.01, 14.52], [4.16, 2.4, 14.52], [6.24, 6.01, 14.52], [0.0, 2.4, 14.52], [4.16, 2.4, 17.07], [2.08, 6.01, 17.07], [0.0, 2.4, 17.07], [6.24, 6.01, 17.07], [0.0, 0.0, 17.92], [6.24, 3.6, 17.92], [4.16, 0.0, 17.92], [2.08, 3.6, 17.92], [6.24, 3.6, 20.47], [0.0, 0.0, 20.47], [2.08, 3.6, 20.47], [4.16, 0.0, 20.47], [2.08, 1.2, 21.31], [0.0, 4.81, 21.31], [6.24, 1.2, 21.31], [4.16, 4.81, 21.31], [0.0, 4.81, 23.86], [2.08, 1.2, 23.86], [4.16, 4.81, 23.86], [6.24, 1.2, 23.86], [4.15, 2.42, 24.72], [2.09, 6.01, 24.63], [-0.0, 2.41, 24.66], [6.25, 6.0, 24.71], [2.13, 5.96, 27.14], [4.27, 2.55, 27.28], [6.29, 5.81, 27.26], [8.17, 2.54, 27.18], [6.25, 3.58, 28.45], [8.31, 0.08, 28.03], [2.02, 3.61, 28.08], [4.06, 0.08, 28.06], [1.34, 4.47, 30.36], [6.41, 13.13, 7.54], [0.01, 9.78, 7.54], [1.94, 13.12, 7.54], [2.34, 10.66, 7.65], [4.18, 7.5, 7.65], [6.01, 10.67, 7.65], [4.18, 14.41, 7.72], [4.17, 7.23, 10.24], [2.1, 10.8, 10.24], [0.01, 7.21, 10.33], [6.23, 10.8, 10.24], [4.17, 12.01, 11.13], [6.24, 8.41, 11.13], [0.01, 12.01, 11.11], [2.1, 8.41, 11.13], [6.24, 8.41, 13.67], [4.16, 12.01, 13.67], [2.08, 8.41, 13.67], [0.0, 12.01, 13.67], [6.24, 13.22, 14.52], [0.0, 9.61, 14.52], [2.08, 13.22, 14.52], [4.16, 9.61, 14.52], [0.0, 9.61, 17.07], [6.24, 13.22, 17.07], [4.16, 9.61, 17.07], [2.08, 13.22, 17.07], [4.16, 7.21, 17.92], [2.08, 10.81, 17.92], [0.0, 7.21, 17.92], [6.24, 10.81, 17.92], [2.08, 10.81, 20.47], [4.16, 7.21, 20.47], [6.24, 10.81, 20.47], [0.0, 7.21, 20.47], [6.24, 8.41, 21.31], [4.16, 12.01, 21.31], [2.08, 8.41, 21.31], [0.0, 12.01, 21.31], [4.16, 12.01, 23.86], [6.24, 8.41, 23.86], [0.0, 12.01, 23.86], [2.08, 8.41, 23.86], [0.0, 9.61, 24.74], [6.24, 13.21, 24.85], [4.16, 9.61, 24.64], [2.08, 13.22, 24.77], [6.19, 13.14, 27.5], [0.12, 9.63, 27.31], [2.04, 13.03, 27.35], [4.07, 9.71, 27.16], [2.12, 10.74, 28.41], [4.23, 7.23, 27.89], [6.24, 10.65, 28.18], [0.05, 7.14, 27.97], [5.56, 9.71, 30.45], [2.31, 7.59, 52.93], [0.85, 9.23, 52.1], [2.31, 10.84, 51.16], [0.26, 7.81, 48.86], [2.95, 9.45, 47.98], [0.29, 11.06, 47.09], [2.37, 7.83, 44.92], [0.87, 9.45, 44.04], [2.37, 11.06, 43.15], [0.29, 7.83, 40.98], [2.95, 9.45, 40.1], [0.29, 11.06, 39.21], [2.37, 7.83, 37.04], [0.93, 9.44, 36.25], [2.35, 11.08, 35.24], [0.79, 7.29, 33.67], [2.62, 8.87, 32.67], [0.26, 11.11, 31.78], [2.31, 12.4, 52.93], [0.85, 14.04, 52.1], [2.31, 1.23, 51.16], [0.26, 12.62, 48.86], [2.95, 14.25, 47.98], [0.29, 1.45, 47.09], [2.37, 12.64, 44.92], [0.87, 14.25, 44.04], [2.37, 1.45, 43.15], [0.29, 12.64, 40.98], [2.95, 14.25, 40.1], [0.29, 1.45, 39.21], [2.37, 12.64, 37.04], [0.9, 14.28, 36.19], [2.32, 1.49, 35.24], [8.02, 12.93, 33.15], [1.92, 14.24, 31.19], [0.09, 0.9, 30.17], [2.31, 2.79, 52.93], [0.85, 4.43, 52.1], [2.31, 6.03, 51.16], [0.26, 3.01, 48.86], [2.95, 4.64, 47.98], [0.29, 6.25, 47.09], [2.37, 3.03, 44.92], [0.87, 4.64, 44.04], [2.37, 6.25, 43.15], [0.29, 3.03, 40.98], [2.95, 4.64, 40.1], [0.29, 6.25, 39.21], [2.37, 3.03, 37.04], [0.75, 4.56, 36.21], [2.3, 6.18, 35.08], [7.97, 3.77, 32.33], [2.72, 4.12, 32.57], [0.38, 6.93, 30.2], [6.47, 7.59, 52.93], [5.01, 9.23, 52.1], [6.47, 10.84, 51.16], [4.42, 7.81, 48.86], [7.12, 9.45, 47.98], [4.45, 11.06, 47.09], [6.54, 7.83, 44.92], [5.03, 9.45, 44.04], [6.53, 11.06, 43.15], [4.45, 7.83, 40.98], [7.12, 9.45, 40.1], [4.45, 11.06, 39.21], [6.54, 7.83, 37.04], [5.05, 9.45, 36.22], [6.56, 11.05, 35.29], [4.44, 7.69, 33.37], [7.09, 9.42, 32.53], [3.59, 11.29, 31.22], [6.47, 12.4, 52.93], [5.01, 14.04, 52.1], [6.47, 1.23, 51.16], [4.42, 12.62, 48.86], [7.12, 14.25, 47.98], [4.45, 1.45, 47.09], [6.54, 12.64, 44.92], [5.03, 14.25, 44.04], [6.53, 1.45, 43.15], [4.45, 12.64, 40.98], [7.12, 14.25, 40.1], [4.45, 1.45, 39.21], [6.54, 12.64, 37.04], [5.06, 14.27, 36.12], [6.51, 1.49, 35.22], [4.33, 12.64, 33.04], [6.1, 13.87, 32.08], [3.82, 0.83, 30.21], [6.47, 2.79, 52.93], [5.01, 4.43, 52.1], [6.47, 6.03, 51.16], [4.42, 3.01, 48.86], [7.12, 4.64, 47.98], [4.45, 6.25, 47.09], [6.54, 3.03, 44.92], [5.03, 4.64, 44.04], [6.53, 6.25, 43.15], [4.45, 3.03, 40.98], [7.12, 4.64, 40.1], [4.45, 6.25, 39.21], [6.54, 3.03, 37.04], [5.09, 4.65, 36.09], [6.63, 6.26, 35.25], [4.89, 3.41, 32.25], [6.24, 5.29, 31.83], [4.19, 7.43, 30.13]], "largest_force_eV_per_A": 0.069}, "notes_on_the_results": {"warnings": ["InP's bare levels, and so the dipole, are those of its partly filled plane, and may be far from a real surface's. So may the line-up, where the crystals hardly bond.", "The joined cell has rearranged, moving an atom of In in InP by 1.3 Å and an atom of Se in Se by 1.7 Å, and another search could end elsewhere.", "The crystals have begun to react or mix, and the values include that. These atoms have lost at least half of their shortest bonds to their own crystal, and are bonded to the other: 4 Se of Se (from Se to P) and 3 Se of Se (from Se to In).", "Alone, the slab of InP has rearranged, moving an atom of In by 2.7 Å. Its bare levels are that slab's, and the work is measured against it."]}, "run_times": ["structure search with the learned potential PET-MAD and D3 (220 atoms): 731 s on 16 vCPUs (AMD EPYC).", "r²SCAN+rVV10 potentials and edges of a bulk crystal in our DFT code, 2 runs (2 to 3 atoms): 13 to 14 s each on 16 vCPUs (Intel Xeon).", "HSE06 band edges of a bulk crystal in our DFT code, 2 runs (2 to 3 atoms): 12 to 19 s each on 16 vCPUs (AMD EPYC, Intel Xeon).", "r²SCAN+rVV10 relaxation of a slab in our DFT code, 5 runs (108 to 220 atoms): 102 to 1,275 s each on 16 vCPUs (AMD EPYC, Intel Xeon).", "r²SCAN+rVV10 single point of a slab in our DFT code, 2 runs (220 atoms): 211 to 421 s each on 60 vCPUs (AMD EPYC).", "r²SCAN+rVV10 single point of a slab in our DFT code, 3 runs (108 to 112 atoms): 82 to 89 s each on 16 vCPUs (AMD EPYC)."]}